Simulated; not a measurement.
{"material": "Fm-3m Co₂MnGa(100) on Pnma CaSnO₃(010)", "family": "metals on semiconductors and insulators", "design": {"substrate": "CaSnO3", "film": "Co2MnGa", "fit": 1}, "method": "One abrupt interface between two stoichiometric slabs in vacuum, at 0 K, with the film strained to the substrate. Indices are on the axes of each space group's standard setting. Each crystal was relaxed beforehand in r²SCAN+rVV10 in VASP. The learned potential PET-MAD ranked its faces and endings, and with D3 chose the arrangement, and but for magnetic metals and some other magnets set the film's thinning and inner displacements and each slab's far face, which DFT holds as they are. r²SCAN+rVV10 in our DFT code (PAW, 480 eV, dipole correction) relaxed up to 6 Å on each side of the interface, and the same atoms of each slab alone, for up to three pairs of endings. The values are those of the pair with the highest work of separation less the cost of its two cuts, which is the potential's less what the bare slabs gain in DFT. Band edges are those of the unstrained bulk crystals in HSE06, plus any spin–orbit shift from r²SCAN in VASP, lined up by the atoms' potentials in each slab's middle, and followed to the interface along any field there.", "check_against_measurements": {"summary": "The barriers were compared with published measurements on 249 pairs, whatever face was measured and with a pair's two barriers related by its measured gap, and were 0.45 eV off for electrons and 0.53 for holes (root mean square), with the largest misses on wide gaps. Their differences between two substrates under one metal beat predicting none, though for electrons only narrowly without the gaps of over 5 eV, but those between two metals on one substrate didn't: they were 0.44 eV off against 0.38, though 70% of those measured at 0.2 eV or more had the right sign. The works were compared with those of 62 pairs, mostly from liquid drops on ceramics or glass and then raised by 28% (the median by which the solid metals' calculated surface energies exceed their liquids' measured surface tensions), and were 0.76 J/m² too high on average, most of all on nitrides, SiC and diamond, and their differences were worse than predicting none (1.04 against 0.54 J/m²). The dipole is unchecked. Where two metals' barriers were calculated to differ by 0.65 eV or more, the measured difference was typically a third of that, so a ranking of metals is the calculation's, and may not hold in real contacts. The 25 electron barriers that were calculated at 0.6 eV or less, with 1.5 eV or more for holes, were 0.5 eV too low on average. About a fifth of the library was added after this comparison: most of its magnets, ordered alloys and semimetals, every crystal of over 24 atoms, and those with Pr, Nd or a noble gas. Eleven electron barriers with those metals, seven of them Cr's, were then 0.77 eV off, or 0.43 without Cr on BN, which was 2.2 eV too low. Three more were stopped unfinished.", "properties": {"electron barrier": {"bar": "missed, with an error in a change of substrate of 0.63 eV, against a bar of 0.40 and 1.31 for predicting no change", "least_change_taken_as_resolved": "0.65 eV"}, "hole barrier": {"bar": "missed, with an error in a change of substrate of 0.80 eV, against a bar of 0.40 and 1.71 for predicting no change", "least_change_taken_as_resolved": "0.8 eV"}}, "failed": {"a barrier's change between two metals on one substrate": "an error of 0.44 eV, against a bar of 0.40 and 0.38 for predicting no change", "work of separation": "an error in a change of 1.04 J/m², against a bar of 0.45 and 0.54 for predicting no change"}}, "known_limit": "Against measurements of liquid metals on crystals with a gap, this method's works of separation did worse than predicting no change. They are those of ideal, clean faces, and can be many times the measured ones, above all on diamond, SiC and nitrides.", "warnings": ["r²SCAN often makes a magnetic metal's moments too large, as it may Co₂MnGa's.", "Nothing tests how far the two crystals would react in time, or whether this interface could be grown. Other faces, endings or oxygen contents can give very different values."], "substrate": {"formula": "CaSnO3", "space_group": "Pnma", "lattice_lengths_A": [5.683, 7.885, 5.51], "face": "(010)", "cells_in_the_ending": 1, "outer_planes_before_relaxing": "O₂, Sn₂ at 0.4 Å, O₂ at 0.9 Å, Ca₂O₂ at 2.4 Å", "on_the_relaxed_bare_face": "each element's outermost atom lies at a depth of 0.0 Å for O, 0.4 Å for Sn and 2.3 Å for Ca", "hse06_gap_eV": 4.21, "r2scan_rvv10_gap_without_spin_orbit_coupling_eV": 3.25, "spin_orbit_coupling_included": true, "bare_ionisation_energy_eV": 7.58, "bare_electron_affinity_eV": 3.37}, "film": {"formula": "Co2MnGa", "space_group": "Fm-3m", "lattice_lengths_A": [5.66, 5.66, 5.66], "face": "(100)", "cells_in_the_ending": 1, "outer_planes_before_relaxing": "Co₂, MnGa at 1.4 Å, Co₂ at 2.8 Å", "on_the_relaxed_bare_face": "each element's outermost atom lies at a depth of 0.0 Å for Co, 1.6 Å for Ga and 1.6 Å for Mn", "note": "The lattice lengths are the unstrained crystal's, and the bare levels the strained film's.", "bare_work_function_eV": 4.38}, "fit": "2 cells of Co₂MnGa(100) on 1 of CaSnO₃(010), with [010] along [001], in 31.3 Å² and 90 atoms; the film is strained by +0.4% and −2.6% in the plane and +1.2% along its normal", "values": {"electron_barrier_eV": 0.93, "hole_barrier_eV": 3.28, "work_of_separation_J_per_m2": 2.47, "shortest_distance_across_A": 1.92, "interface_dipole_eV": 0.08}, "standard_errors": {}, "definitions": {"electron_barrier_eV": "The substrate's conduction edge less the Fermi level.", "hole_barrier_eV": "The Fermi level less the substrate's valence edge.", "work_of_separation_J_per_m2": "The energy to part the interface into two relaxed slabs, with the film still strained.", "shortest_distance_across_A": "The shortest distance between an atom of the substrate and one of the film.", "interface_dipole_eV": "How far joining raises the film's levels against the substrate's, from where a common vacuum level puts them."}, "search": ["the learned potential PET-MAD, with D3's dispersion, relaxed 32 placings of 4 pairs of endings, and has a work of separation of 2.26 J/m² for this one", "CaSnO₃ ends, before relaxing and in one cell of its face, in O₂, Sn₂ at 0.4 Å, O₂ at 0.9 Å, Ca₂O₂ at 2.4 Å", "Co₂MnGa ends, before relaxing and in one cell of its face, in Co₂, MnGa at 1.4 Å, Co₂ at 2.8 Å", "the potential has no spin, and was given Ni in place of Co and Cr in place of Mn", "in the search, magnetic Co₂MnGa kept its bulk's structure throughout"], "other_endings": ["in the same DFT with Co₂MnGa ending in MnGa, Co₂ at 1.4 Å, MnGa at 2.8 Å, which ranks 0.80 J/m² behind: electron barrier 0.85 eV, hole barrier 3.36 eV, dipole −0.35 eV and work of separation 1.77 J/m², with a bare work function of 3.87 eV for Co₂MnGa and Ga–O nearest across (its joined cell's furthest atom, of O, moved 0.20 Å)", "in the same DFT with CaSnO₃ ending in Ca₂O₂, O₂ at 1.5 Å, Sn₂ at 2.0 Å, O₂ at 2.4 Å and Co₂MnGa ending in MnGa, Co₂ at 1.4 Å, MnGa at 2.8 Å, which ranks 1.38 J/m² behind: electron barrier 0.11 eV, hole barrier 4.10 eV, dipole +1.87 eV and work of separation 1.19 J/m², with a bare ionisation energy of 6.10 eV for CaSnO₃, a bare work function of 3.87 eV for Co₂MnGa and Mn–O nearest across (its joined cell's furthest atom, of Mn, moved 0.28 Å; less sure, for charge in r²SCAN's own bands)"], "bonding": "shortest distance across 1.92 Å (Co–O, the film's atom first); contacts within 1.17 times their covalent radii and 0.7 Å of both atoms' shortest: Co–O 6.4 per nm² at 1.92 Å, Co–Sn 12.8 per nm² at 2.69–2.82 Å", "magnetism": ["bulk Co₂MnGa is ferromagnetic, with 0.8 µB on Co and 3.0 µB on Mn and 4.4 µB for each formula unit, which came lowest from 10 collinear starts in VASP's r²SCAN before it was relaxed, by 36 meV for each magnetic atom; longer and non-collinear orders weren't tried, and the real crystal's may differ", "in our DFT code's spheres, which differ from VASP's, its magnetic atoms nearest the interface have 1.8 to 1.9 µB on Co, against 1.9 µB on Co at the bare face; inside the slab they have 2.9 µB on Mn and 0.9 µB on Co", "with spins started as in the bulk, the joined cell has 52.1 µB, and its parts 51.4"], "moments_of_the_structures_atoms_bohr_magnetons": [-0.0, -0.0, -0.0, -0.0, 0.0, 0.0, -0.0, -0.0, 0.0, 0.0, 0.0, 0.0, 0.0, 0.0, 0.0, 0.0, 0.0, 0.0, 0.0, 0.0, 0.0, 0.0, 0.0, 0.0, 0.0, 0.0, 0.0, 0.0, 0.0, 0.0, 0.0, 0.0, 0.0, 0.0, 0.0, 0.0, 0.0, 0.0, 0.0, 0.0, 0.0, 0.0, 0.01, 0.01, 0.03, 0.03, -0.0, -0.0, 0.08, 0.08, 3.68, -0.08, 1.14, 1.14, 2.91, -0.07, 0.87, 0.86, 2.91, -0.07, 0.86, 0.87, 2.89, -0.07, 1.03, 1.06, 3.19, -0.09, 1.88, 1.76, 3.68, -0.08, 1.14, 1.14, 2.91, -0.07, 0.86, 0.87, 2.91, -0.07, 0.87, 0.86, 2.89, -0.07, 1.06, 1.03, 3.19, -0.09, 1.76, 1.88], "structure": {"cell_A": [[5.51, 0.0, 0.0], [0.0, 5.683, 0.0], [0.0, 0.0, 46.08]], "symbols": "Ca Ca O O O O Sn Sn O O Ca Ca O O O O Sn Sn O O Ca Ca O O O O Sn Sn O O Ca Ca O O O O Sn Sn O O Ca Ca O O O O Sn Sn O O Mn Ga Co Co Mn Ga Co Co Mn Ga Co Co Mn Ga Co Co Mn Ga Co Co Mn Ga Co Co Mn Ga Co Co Mn Ga Co Co Mn Ga Co Co Mn Ga Co Co", "substrate_atoms": 50, "positions_from_the_learned_potential_A": [[2.88, 0.35, 6.86], [5.38, 3.2, 6.87], [3.23, 2.62, 6.68], [5.04, 5.46, 6.68], [1.04, 1.75, 8.24], [1.72, 4.59, 8.24], [0.02, 0.01, 8.63], [2.74, 2.85, 8.63], [4.46, 3.94, 9.05], [3.8, 1.1, 9.05], [2.83, 5.37, 10.62], [5.44, 2.53, 10.62], [2.18, 3.06, 10.61], [0.57, 0.22, 10.61], [3.84, 1.14, 12.15], [4.42, 3.98, 12.15], [2.76, 2.84, 12.58], [0.0, 0.0, 12.58], [1.67, 4.54, 13.0], [1.09, 1.7, 13.0], [2.68, 0.31, 14.55], [0.08, 3.15, 14.55], [3.32, 2.62, 14.55], [4.94, 5.47, 14.55], [1.09, 1.7, 16.09], [1.67, 4.54, 16.09], [0.0, 0.0, 16.52], [2.76, 2.84, 16.52], [4.42, 3.98, 16.94], [3.84, 1.14, 16.94], [2.83, 5.38, 18.49], [5.43, 2.54, 18.49], [2.19, 3.06, 18.49], [0.57, 0.22, 18.49], [3.83, 1.13, 20.05], [4.43, 3.97, 20.05], [2.75, 2.84, 20.45], [0.0, 5.68, 20.45], [1.67, 4.55, 20.86], [1.08, 1.71, 20.86], [2.7, 0.29, 22.4], [0.05, 3.13, 22.39], [3.31, 2.63, 22.43], [4.95, 5.47, 22.43], [1.15, 1.62, 23.85], [1.6, 4.46, 23.85], [0.04, 0.01, 24.39], [2.71, 2.85, 24.39], [4.49, 3.91, 24.67], [3.77, 1.07, 24.67], [5.51, 5.39, 39.4], [5.51, 2.55, 39.4], [4.13, 3.97, 37.97], [4.13, 1.13, 37.97], [5.51, 2.55, 36.54], [5.51, 5.39, 36.54], [4.13, 1.13, 35.11], [1.37, 1.13, 35.11], [5.51, 5.39, 33.68], [5.51, 2.55, 33.68], [1.37, 1.13, 32.24], [4.13, 1.13, 32.24], [5.51, 2.55, 30.81], [5.51, 5.39, 30.81], [4.13, 1.13, 29.38], [1.37, 1.13, 29.38], [5.51, 5.39, 27.95], [5.51, 2.55, 27.95], [1.37, 1.13, 26.51], [4.13, 1.13, 26.51], [2.75, 2.55, 39.4], [2.75, 5.39, 39.4], [1.37, 1.13, 37.97], [1.37, 3.97, 37.97], [2.75, 5.39, 36.54], [2.75, 2.55, 36.54], [1.37, 3.97, 35.11], [4.13, 3.97, 35.11], [2.75, 2.55, 33.68], [2.75, 5.39, 33.68], [4.13, 3.97, 32.24], [1.37, 3.97, 32.24], [2.75, 5.39, 30.81], [2.75, 2.55, 30.81], [1.37, 3.97, 29.38], [4.13, 3.97, 29.38], [2.75, 2.55, 27.95], [2.75, 5.39, 27.95], [4.13, 3.97, 26.51], [1.37, 3.97, 26.51]], "relaxed_positions_A": [[2.88, 0.35, 6.86], [5.38, 3.2, 6.87], [3.23, 2.62, 6.68], [5.04, 5.46, 6.68], [1.04, 1.75, 8.24], [1.72, 4.59, 8.24], [0.02, 0.01, 8.63], [2.74, 2.85, 8.63], [4.46, 3.94, 9.05], [3.8, 1.1, 9.05], [2.83, 5.37, 10.62], [5.44, 2.53, 10.62], [2.18, 3.06, 10.61], [0.57, 0.22, 10.61], [3.84, 1.14, 12.15], [4.42, 3.98, 12.15], [2.76, 2.84, 12.58], [0.0, 0.0, 12.58], [1.67, 4.54, 13.0], [1.09, 1.7, 13.0], [2.68, 0.31, 14.55], [0.08, 3.15, 14.55], [3.32, 2.62, 14.55], [4.94, 5.47, 14.55], [1.09, 1.7, 16.09], [1.67, 4.54, 16.09], [0.0, 0.0, 16.52], [2.76, 2.84, 16.52], [4.42, 3.98, 16.94], [3.84, 1.14, 16.94], [2.83, 5.38, 18.49], [5.43, 2.54, 18.49], [2.19, 3.06, 18.49], [0.57, 0.22, 18.49], [3.84, 1.13, 20.03], [4.42, 3.97, 20.03], [2.75, 2.83, 20.45], [0.0, 5.67, 20.46], [1.67, 4.53, 20.88], [1.09, 1.69, 20.88], [2.69, 0.29, 22.42], [0.07, 3.13, 22.42], [3.31, 2.61, 22.42], [4.95, 5.45, 22.42], [1.13, 1.63, 23.93], [1.63, 4.47, 23.93], [0.0, -0.01, 24.39], [2.76, 2.83, 24.39], [4.56, 3.83, 24.63], [3.71, 0.99, 24.63], [5.51, 5.54, 39.44], [5.51, 2.69, 39.44], [4.13, 4.12, 38.0], [4.13, 1.27, 38.0], [5.51, 2.69, 36.57], [5.51, 5.54, 36.57], [4.13, 1.27, 35.14], [1.38, 1.27, 35.14], [5.51, 5.54, 33.71], [5.51, 2.69, 33.71], [1.38, 1.27, 32.27], [4.13, 1.27, 32.27], [5.5, 2.7, 30.84], [5.5, 5.54, 30.85], [4.13, 1.28, 29.38], [1.38, 1.27, 29.42], [5.53, 5.55, 27.94], [5.54, 2.7, 27.98], [1.39, 1.27, 26.31], [4.12, 1.25, 26.49], [2.75, 2.69, 39.44], [2.75, 5.54, 39.44], [1.38, 1.27, 38.0], [1.38, 4.12, 38.0], [2.75, 5.54, 36.57], [2.75, 2.69, 36.57], [1.38, 4.12, 35.14], [4.13, 4.12, 35.14], [2.75, 2.69, 33.71], [2.75, 5.54, 33.71], [4.13, 4.12, 32.27], [1.38, 4.12, 32.27], [2.76, 5.54, 30.84], [2.76, 2.7, 30.85], [1.37, 4.12, 29.42], [4.13, 4.12, 29.38], [2.73, 2.7, 27.94], [2.73, 5.54, 27.98], [4.14, 4.1, 26.49], [1.36, 4.12, 26.31]], "largest_force_eV_per_A": 0.049}, "run_times": ["structure search with the learned potential PET-MAD and D3 (90 atoms): 206 s on 16 vCPUs (AMD EPYC).", "r²SCAN+rVV10 potentials and edges of a bulk crystal in our DFT code (20 atoms): 6 s on 16 vCPUs (AMD EPYC).", "HSE06 band edges of a bulk crystal in our DFT code (20 atoms): 8 s on 60 vCPUs (AMD EPYC).", "r²SCAN+rVV10 relaxation of a slab in our DFT code, 8 runs (40 to 90 atoms): 65 to 3,842 s each on 16 vCPUs (AMD EPYC, Intel Xeon).", "r²SCAN+rVV10 single point of a slab in our DFT code, 3 runs (90 atoms): 292 to 527 s each on 60 vCPUs (AMD EPYC, Intel Xeon).", "r²SCAN+rVV10 single point of a slab in our DFT code, 4 runs (40 to 50 atoms): 53 to 146 s each on 16 vCPUs (AMD EPYC, Intel Xeon)."]}